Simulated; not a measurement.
{"formula": "Cs2Li2GeS4", "space_group": "P-1", "property": "effective masses", "method": {"name": "r²SCAN+rVV10 without spin–orbit coupling or phonons, as the bare bands' conductivity masses, averaged over each edge's carriers at 300 K", "program": "The DFT code and BoltzTraP2 26.3.1", "known_error": "We have no test on bands as narrow as its holes', whose masses depend strongly on the functional, and whose real carriers often hop as small polarons, while in our tests the electrons' masses of 12 semiconductors were 8% off HSE06's."}, "notes": ["A carrier's mass is the harmonic mean over directions.", "The distance to the next band is the least at one k-point, among the states within 0.1 eV of the edge.", "Values are capped at 50 mₑ. A heavier mass is only rough, and the interpolation's noise can make it far too light.", "Coordinates of k are in the reciprocal axes of the conventional cell.", "The remaining notes are on the crystal's structure and ground state.", "The gap in r²SCAN+rVV10 is typically 20 to 30% too narrow, by our tests."], "values": {"electron_mass_mₑ": 0.66, "electron_masses_by_direction_mₑ": {"at 20° from [101]": 0.47, "at 7° from [10−1]": 0.54, "at 6° from b": 1.7}, "electron_density_of_states_mass_mₑ": 0.68, "effective_density_of_conduction_states_at_300_K_per_cm3": 1.4e+19, "conduction_bottom_at": "Γ", "distance_to_the_next_conduction_band_eV": 0.54, "hole_mass_mₑ": 3.1, "hole_masses_by_direction_mₑ": {"along a": 1.1, "at 10° from [01−1]": 14, "at 28° from [011]": "over 50"}, "hole_density_of_states_mass_mₑ": 6.5, "effective_density_of_valence_states_at_300_K_per_cm3": 4.1e+20, "valence_top_at": "zone-boundary point k = (0, 0.5, 0)", "distance_to_the_next_valence_band_eV": 0.03}, "structure": {"cell": {"a": 6.849, "b": 6.847, "c": 10.565, "alpha": 87.04, "beta": 75.11, "gamma": 86.48}, "sites": [["Cs", "2i", 0.0169, 0.3507, 0.2272], ["Cs", "2i", 0.2699, 0.205, 0.5563], ["Li", "2i", 0.2199, 0.0629, 0.9148], ["Li", "2i", 0.4251, 0.6889, 0.955], ["Ge", "2i", 0.3608, 0.8209, 0.2301], ["S", "2i", 0.1304, 0.8477, 0.1106], ["S", "2i", 0.2332, 0.698, 0.4256], ["S", "2i", 0.3786, 0.3668, 0.8854], ["S", "2i", 0.4979, 0.105, 0.2375]], "relaxed_in": "r²SCAN+rVV10", "starting_structure": "a guess, made by putting other elements into another crystal's structure, and relaxing or resizing it with learned potentials"}, "ground_state": {"method": "r²SCAN+rVV10", "program": "dft", "energy_above_hull_meV_per_atom": 0, "magnetic_order": "none"}, "notes_on_the_results": {"notes": ["Holes, whose edge lies at the zone-boundary point k = (0, 0.5, 0): 1.13 mₑ along a, 13.5 at 10° from [01−1] and 54 at 28° from [011], with a harmonic mean of 3.07. Their density-of-states mass, with all bands and valleys, is 6.49 mₑ. At the edge's own wavevector, the next band lies 0.13 eV lower. Among the states within 0.1 eV of the edge, that vertical distance falls to about 0.03 eV."]}, "run_times": {"this_property": ["r²SCAN+rVV10 single point with band energies, 5 runs (18 atoms, 24 k-points): from 12 s (bands at 61 k-points) to 30 s (bands at 320 k-points) on 16 vCPUs (AMD EPYC), summing to 1.9 min.", "BoltzTraP2, band interpolation and Boltzmann transport (18 atoms, 8 bands, 588 irreducible k-points): 8 s on 4 vCPUs (AMD EPYC).", "Together these used 30 vCPU-minutes."]}}